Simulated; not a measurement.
{"material": "amorphous Si₅₄Y₃₄Al₁₂ oxynitride with 27% N", "family": "silicate, aluminate and oxynitride glasses", "design": {"Al": 12, "Mg": 0, "Sr": 0, "La": 0, "Y": 34, "Sc": 0, "Ta": 0, "Ti": 0, "nitrogen": 27}, "nominal_atomic_percent": {"Si": 21.1, "Y": 13.28, "Al": 4.69, "O": 44.48, "N": 16.45}, "method": "One small cell of this glass, which a learned potential quenched from the melt. r²SCAN in the DFT code relaxed the atoms without spin, in a cell whose volume the potential had set, and HSE06 was run on the result. A gap lies between a cell's highest filled and lowest empty levels at Γ, so tail and defect states count. The formation energy is from the elements' crystals and O₂ and N₂ molecules, with no correction. The quench is many orders of magnitude faster than any real melt's, and the glass has no hydrogen or pores, so a deposited film may be denser or lighter. This composition may crystallise, unmix or lose nitrogen when it is really melted.", "check_against_measurements": "None of these values has been checked against measurements.", "atoms_in_the_cell": {"Al": 4, "N": 13, "O": 37, "Si": 17, "Y": 11}, "shows_crystalline_order": false, "formation_energy_ev_per_atom": -2.743, "r2scan_gap_ev": 3.697, "hse06_gap_ev": 4.659, "relaxation": {"converged": true, "steps": 8, "energy_change_ev": -0.104, "largest_force_left_ev_per_angstrom": 0.044}, "structure_from_the_learned_potential": {"cubic_cell_side_angstrom": 10.189, "positions_angstrom": {"Al": [[2.342, 1.33, 8.895], [5.262, 1.286, 2.538], [9.494, 1.045, 8.631], [10.174, 7.101, 2.491]], "N": [[8.306, 3.926, 8.089], [10.127, 0.506, 4.327], [2.032, 8.026, 9.018], [8.082, 1.589, 9.699], [4.638, 6.556, 8.749], [0.233, 8.924, 2.666], [5.817, 0.865, 0.809], [8.347, 1.307, 2.319], [6.387, 9.078, 8.728], [6.47, 6.886, 0.427], [6.202, 7.664, 3.102], [4.314, 0.799, 8.418], [7.974, 9.247, 1.491]], "O": [[7.825, 6.542, 7.551], [2.98, 2.928, 8.213], [0.639, 2.1, 9.07], [4.472, 6.307, 4.735], [4.586, 2.268, 6.164], [8.989, 0.782, 6.935], [2.522, 0.872, 0.443], [9.841, 9.518, 8.91], [2.443, 0.117, 2.837], [6.189, 2.611, 3.304], [3.621, 7.895, 6.811], [4.975, 5.208, 2.503], [9.573, 5.021, 6.084], [0.221, 8.174, 6.836], [8.226, 2.217, 4.957], [5.31, 0.031, 3.825], [3.443, 7.456, 2.584], [7.943, 9.4, 4.199], [0.719, 4.647, 1.942], [2.851, 5.03, 0.259], [8.596, 6.68, 1.809], [1.021, 6.92, 1.056], [2.46, 4.498, 4.794], [3.773, 2.266, 2.479], [7.269, 4.074, 0.273], [1.83, 0.121, 7.619], [6.719, 4.901, 5.904], [6.132, 8.684, 5.773], [0.247, 4.901, 9.705], [8.661, 3.817, 2.933], [0.508, 2.585, 5.963], [0.489, 6.415, 3.981], [1.04, 2.22, 2.253], [2.276, 5.807, 7.384], [2.197, 9.062, 4.94], [4.468, 8.865, 0.087], [5.676, 3.144, 8.669]], "Si": [[5.287, 0.0, 9.567], [9.0, 9.937, 2.993], [7.511, 0.617, 0.914], [7.308, 3.076, 9.131], [4.745, 6.704, 3.137], [9.579, 1.494, 5.565], [2.42, 1.51, 1.961], [0.978, 8.923, 8.065], [7.282, 7.687, 1.715], [7.813, 2.551, 3.42], [3.061, 7.029, 8.156], [1.221, 9.724, 3.837], [8.105, 4.986, 6.775], [5.563, 7.79, 9.526], [4.481, 2.374, 7.782], [1.36, 5.375, 0.672], [6.361, 9.006, 4.169]], "Y": [[9.668, 3.006, 1.047], [8.251, 8.811, 7.108], [4.996, 4.943, 0.326], [2.149, 6.761, 5.281], [4.488, 3.894, 4.412], [2.408, 8.643, 1.046], [8.395, 5.862, 9.717], [3.819, 9.997, 6.214], [0.933, 4.018, 7.638], [0.411, 4.192, 4.137], [5.603, 6.688, 6.596]]}}, "structure_relaxed_by_dft": {"cubic_cell_side_angstrom": 10.189, "positions_angstrom": {"Al": [[2.337, 1.327, 8.89], [5.269, 1.308, 2.496], [9.489, 1.034, 8.63], [10.182, 7.124, 2.501]], "N": [[8.305, 3.941, 8.104], [10.127, 0.536, 4.321], [2.025, 8.005, 9.043], [8.083, 1.582, 9.698], [4.63, 6.541, 8.772], [0.236, 8.938, 2.674], [5.817, 0.866, 0.777], [8.338, 1.311, 2.31], [6.395, 9.051, 8.717], [6.466, 6.876, 0.439], [6.234, 7.65, 3.122], [4.304, 0.779, 8.409], [7.931, 9.247, 1.532]], "O": [[7.81, 6.551, 7.522], [2.977, 2.919, 8.222], [0.635, 2.089, 9.067], [4.47, 6.303, 4.749], [4.548, 2.271, 6.165], [8.996, 0.794, 6.927], [2.527, 0.856, 0.434], [9.833, 9.504, 8.907], [2.453, 0.123, 2.844], [6.186, 2.628, 3.293], [3.612, 7.891, 6.836], [4.971, 5.214, 2.521], [9.548, 5.028, 6.079], [0.225, 8.16, 6.849], [8.235, 2.248, 4.947], [5.354, 0.045, 3.759], [3.49, 7.47, 2.589], [7.967, 9.386, 4.238], [0.725, 4.625, 1.936], [2.85, 5.014, 0.275], [8.622, 6.688, 1.79], [1.075, 6.924, 1.104], [2.465, 4.504, 4.788], [3.765, 2.267, 2.456], [7.237, 4.059, 0.267], [1.833, 0.096, 7.631], [6.679, 4.885, 5.931], [6.074, 8.715, 5.736], [0.255, 4.954, 9.699], [8.652, 3.823, 2.923], [0.506, 2.611, 5.97], [0.496, 6.417, 3.985], [1.042, 2.202, 2.226], [2.285, 5.797, 7.381], [2.184, 9.07, 4.954], [4.479, 8.862, 0.09], [5.681, 3.138, 8.633]], "Si": [[5.292, 10.171, 9.543], [9.0, 9.944, 2.998], [7.508, 0.605, 0.913], [7.303, 3.061, 9.132], [4.775, 6.705, 3.158], [9.583, 1.524, 5.563], [2.414, 1.494, 1.946], [0.98, 8.907, 8.081], [7.289, 7.667, 1.722], [7.807, 2.554, 3.409], [3.055, 7.01, 8.18], [1.219, 9.746, 3.844], [8.086, 4.972, 6.761], [5.557, 7.78, 9.539], [4.469, 2.357, 7.783], [1.366, 5.385, 0.683], [6.374, 9.024, 4.143]], "Y": [[9.665, 3.017, 1.058], [8.298, 8.815, 7.052], [4.991, 4.926, 0.347], [2.166, 6.764, 5.282], [4.488, 3.915, 4.426], [2.429, 8.644, 1.07], [8.369, 5.855, 9.689], [3.821, 9.967, 6.22], [0.903, 4.016, 7.65], [0.399, 4.219, 4.13], [5.611, 6.718, 6.606]]}}, "run_times": ["a learned potential's quench at 7 K/ps in LAMMPS, 4 melts to a run, 4 runs (399 to 402 atoms): 4,253 to 4,578 s each on 4 vCPUs (AMD EPYC).", "a learned potential's quench of 6 small cells in LAMMPS (82 atoms): 251 s on 4 vCPUs (AMD EPYC).", "r²SCAN relaxation, 6 runs (77 to 82 atoms): 25 to 93 s each on 16 vCPUs (Intel Xeon).", "r²SCAN single point, 6 runs (77 to 82 atoms): 4 to 17 s each on 16 vCPUs (AMD EPYC, Intel Xeon).", "HSE06 single point, 6 runs (77 to 82 atoms): 14 to 51 s each on 16 vCPUs (AMD EPYC, Intel Xeon)."]}